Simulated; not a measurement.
{"series": "Reactions of Nb(CH3O)5 in the gas: exchange at Nb–CH3O", "what_changes": "the other molecule", "about": "These values are gathered from the members' own records, and the series may have further members that aren't given here. A pair of members is compared in the methods that have both. The methods disagree on it if two put it in opposite orders, each by more than any stated margin, and it's otherwise too close to tell if one is within that margin. Signs are counted likewise. A percentage is null where the mean size is within the margin. Agreement between methods doesn't show that they're right.", "quantities": [{"quantity": "the reaction's enthalpy at 298 K, in kJ/mol", "methods_and_checks": ["Single points in def2-TZVPD in PySCF, on ωB97X-D3(BJ) structures (or in a few cases ωB97X-V's) that the learned potential OrbMol-v2 proposed, with harmonic thermal terms. Each is one reaction of free molecules in the gas, which was listed by rule, and the pair may react faster in another way. Against measurements on small molecules, ωB97M-V missed three of our five marks. Its reaction enthalpies are off by 7 kJ/mol on average (8%) in 27 cases with no transition metal, which passed, and by 20 (24%) in 14 with one, which missed. Its 16 rates of abstraction are off threefold on average, which passed. Its 12 other rates are off twentyfold, and their changes between like cases by 106%, which missed. The worst are its only two of transition metals: Ti(NMe2)4 with NH3 is ten million times too slow, for no known reason, and Fe(CO)4 with H2, which changes spin, 20,000 times too fast. Its 20 activation energies are off by 7 kJ/mol (42%), which missed. In that order CCSD(T), which lacks that Ti case, is off by 6%, 16%, elevenfold, eightfold and 21%. Four more cases have no calculated rate. Nearly all the rates are of silanes and germanes, and none is of Mo, W, Ru, Rh or Ir, nor of an exchange between centres, a silylation, an addition to an oxo or a transfer of O."], "members": [{"member": "Nb(CH3O)5 + Al(CH3)3 → Nb(CH3O)4(CH3) + Al(CH3O)(CH3)2", "note": "Its own record has doubts.", "ωB97M-V": -7.7, "PW6B95-D3(BJ)": -7.9, "PBE0-D3(BJ)": -5.9, "r²SCAN-D4": -3.0}, {"member": "Nb(CH3O)5 + AlCl3 → Nb(CH3O)4Cl + Al(CH3O)Cl2", "note": "Its own record has doubts.", "ωB97M-V": -19.3, "PW6B95-D3(BJ)": -23.5, "PBE0-D3(BJ)": -21.6, "r²SCAN-D4": -20.6}, {"member": "Nb(CH3O)5 + AlH3 → NbH(CH3O)4 + AlH2(CH3O)", "note": "Its own record has doubts.", "ωB97M-V": -21.9, "PW6B95-D3(BJ)": -20.3, "PBE0-D3(BJ)": -20.0, "r²SCAN-D4": -15.3}, {"member": "Nb(CH3O)5 + BH3 → NbH(CH3O)4 + BH2OCH3", "ωB97M-V": -40.4, "PW6B95-D3(BJ)": -42.4, "PBE0-D3(BJ)": -42.8, "r²SCAN-D4": -32.7}, {"member": "Nb(CH3O)5 + HCOOH → Nb(CH3O)4(HCOO) + CH3OH", "ωB97M-V": -46.7, "PW6B95-D3(BJ)": -47.1, "PBE0-D3(BJ)": -41.5, "r²SCAN-D4": -47.9}, {"member": "Nb(CH3O)5 + HCl → Nb(CH3O)4Cl + CH3OH", "note": "Its own record has doubts.", "ωB97M-V": -33.2, "PW6B95-D3(BJ)": -39.0, "PBE0-D3(BJ)": -40.6, "r²SCAN-D4": -35.1}, {"member": "Nb(CH3O)5 + HI → Nb(CH3O)4I + CH3OH", "ωB97M-V": -27.8, "PW6B95-D3(BJ)": -36.8, "PBE0-D3(BJ)": -39.8, "r²SCAN-D4": -27.7}, {"member": "Nb(CH3O)5 + N2H4 → Nb(NH2NH)(CH3O)4 + CH3OH", "ωB97M-V": 26.8, "PW6B95-D3(BJ)": 25.0, "PBE0-D3(BJ)": 24.7, "r²SCAN-D4": 27.4}, {"member": "Nb(CH3O)5 + Si2H6 → Nb(CH3O)4(SiH3) + SiH3OCH3", "ωB97M-V": 21.1, "PW6B95-D3(BJ)": 22.8, "PBE0-D3(BJ)": 27.9, "r²SCAN-D4": 35.5}, {"member": "Nb(CH3O)5 + Si2H6 → NbH(CH3O)4 + CH3OSiH2SiH3", "ωB97M-V": 35.5, "PW6B95-D3(BJ)": 39.4, "PBE0-D3(BJ)": 39.2, "r²SCAN-D4": 47.2}, {"member": "Nb(CH3O)5 + SiH2Cl2 → Nb(CH3O)4Cl + SiH2ClOCH3", "note": "Its own record has doubts.", "ωB97M-V": -49.5, "PW6B95-D3(BJ)": -52.5, "PBE0-D3(BJ)": -50.3, "r²SCAN-D4": -50.2}, {"member": "Nb(CH3O)5 + SiH3N(CH3)2 → Nb(N(CH3)2)(CH3O)4 + SiH3OCH3", "note": "Its own record has doubts.", "ωB97M-V": 6.3, "PW6B95-D3(BJ)": 5.7, "PBE0-D3(BJ)": 7.4, "r²SCAN-D4": 8.2}, {"member": "Nb(CH3O)5 + SiH4 → Nb(CH3O)4(SiH3) + CH3OH", "ωB97M-V": 115.2, "PW6B95-D3(BJ)": 108.6, "PBE0-D3(BJ)": 100.9, "r²SCAN-D4": 121.1}, {"member": "Nb(CH3O)5 + Zn(C2H5)2 → Nb(C2H5)(CH3O)4 + Zn(C2H5)(CH3O)", "ωB97M-V": 67.7, "PW6B95-D3(BJ)": 65.9, "PBE0-D3(BJ)": 66.2, "r²SCAN-D4": 69.6}], "agreement": {"margin": 4.0, "all methods": {"on_each_member's_sign": {"agree": 13, "disagree": 0, "too_close_to_tell": 1}, "on_each_pair's_order": {"agree": 82, "disagree": 1, "too_close_to_tell": 8}}, "PW6B95-D3(BJ) against ωB97M-V": {"on_each_member's_sign": {"agree": 14, "disagree": 0}, "on_each_pair's_order": {"agree": 86, "disagree": 0, "too_close_to_tell": 5}, "mean_difference": -2.01, "mean_absolute_difference_as_percent_of_the_mean_size": 8.2, "mean_absolute_difference_in_changes_between_members_as_percent_of_their_mean_size": 7.7}, "PBE0-D3(BJ) against ωB97M-V": {"on_each_member's_sign": {"agree": 14, "disagree": 0}, "on_each_pair's_order": {"agree": 82, "disagree": 0, "too_close_to_tell": 9}, "mean_difference": -1.59, "mean_absolute_difference_as_percent_of_the_mean_size": 12.2, "mean_absolute_difference_in_changes_between_members_as_percent_of_their_mean_size": 12.9}, "r²SCAN-D4 against ωB97M-V": {"on_each_member's_sign": {"agree": 13, "disagree": 0, "too_close_to_tell": 1}, "on_each_pair's_order": {"agree": 87, "disagree": 1, "too_close_to_tell": 3}, "mean_difference": 3.6, "mean_absolute_difference_as_percent_of_the_mean_size": 11.7, "mean_absolute_difference_in_changes_between_members_as_percent_of_their_mean_size": 10.9}}}, {"quantity": "the enthalpy of the fastest path's highest saddle over the free reactants at 298 K, in kJ/mol", "methods_and_checks": ["Single points in def2-TZVPD in PySCF, on ωB97X-D3(BJ) structures (or in a few cases ωB97X-V's) that the learned potential OrbMol-v2 proposed, with harmonic thermal terms. Each is one reaction of free molecules in the gas, which was listed by rule, and the pair may react faster in another way. Against measurements on small molecules, ωB97M-V missed three of our five marks. Its reaction enthalpies are off by 7 kJ/mol on average (8%) in 27 cases with no transition metal, which passed, and by 20 (24%) in 14 with one, which missed. Its 16 rates of abstraction are off threefold on average, which passed. Its 12 other rates are off twentyfold, and their changes between like cases by 106%, which missed. The worst are its only two of transition metals: Ti(NMe2)4 with NH3 is ten million times too slow, for no known reason, and Fe(CO)4 with H2, which changes spin, 20,000 times too fast. Its 20 activation energies are off by 7 kJ/mol (42%), which missed. In that order CCSD(T), which lacks that Ti case, is off by 6%, 16%, elevenfold, eightfold and 21%. Four more cases have no calculated rate. Nearly all the rates are of silanes and germanes, and none is of Mo, W, Ru, Rh or Ir, nor of an exchange between centres, a silylation, an addition to an oxo or a transfer of O."], "members": [{"member": "Nb(CH3O)5 + HCl → Nb(CH3O)4Cl + CH3OH", "note": "Its own record has doubts.", "ωB97M-V": -27.0, "PW6B95-D3(BJ)": -23.3, "PBE0-D3(BJ)": -33.4, "r²SCAN-D4": -32.7}, {"member": "Nb(CH3O)5 + N2H4 → Nb(NH2NH)(CH3O)4 + CH3OH", "ωB97M-V": 10.1, "PW6B95-D3(BJ)": 15.4, "PBE0-D3(BJ)": 6.9, "r²SCAN-D4": 1.0}, {"member": "Nb(CH3O)5 + Si2H6 → Nb(CH3O)4(SiH3) + SiH3OCH3", "ωB97M-V": 74.1, "PW6B95-D3(BJ)": 63.5, "PBE0-D3(BJ)": 72.3, "r²SCAN-D4": 74.2}, {"member": "Nb(CH3O)5 + Si2H6 → NbH(CH3O)4 + CH3OSiH2SiH3", "ωB97M-V": 23.4, "PW6B95-D3(BJ)": 18.3, "PBE0-D3(BJ)": 20.8, "r²SCAN-D4": 24.9}, {"member": "Nb(CH3O)5 + SiH2Cl2 → Nb(CH3O)4Cl + SiH2ClOCH3", "note": "Its own record has doubts.", "ωB97M-V": -19.3, "PW6B95-D3(BJ)": -21.5, "PBE0-D3(BJ)": -15.1, "r²SCAN-D4": -14.7}, {"member": "Nb(CH3O)5 + SiH3N(CH3)2 → Nb(N(CH3)2)(CH3O)4 + SiH3OCH3", "note": "Its own record has doubts.", "ωB97M-V": -11.7, "PW6B95-D3(BJ)": -16.1, "PBE0-D3(BJ)": -4.0, "r²SCAN-D4": -4.3}, {"member": "Nb(CH3O)5 + SiH4 → Nb(CH3O)4(SiH3) + CH3OH", "ωB97M-V": 130.8, "PW6B95-D3(BJ)": 122.8, "PBE0-D3(BJ)": 111.1, "r²SCAN-D4": 113.5}], "agreement": {"margin": 4.0, "all methods": {"on_each_member's_sign": {"agree": 5, "disagree": 0, "too_close_to_tell": 2}, "on_each_pair's_order": {"agree": 19, "disagree": 0, "too_close_to_tell": 2}}, "PW6B95-D3(BJ) against ωB97M-V": {"on_each_member's_sign": {"agree": 7, "disagree": 0}, "on_each_pair's_order": {"agree": 19, "disagree": 0, "too_close_to_tell": 2}, "mean_difference": -3.04, "mean_absolute_difference_as_percent_of_the_mean_size": 13.3, "mean_absolute_difference_in_changes_between_members_as_percent_of_their_mean_size": 10.6}, "PBE0-D3(BJ) against ωB97M-V": {"on_each_member's_sign": {"agree": 6, "disagree": 0, "too_close_to_tell": 1}, "on_each_pair's_order": {"agree": 21, "disagree": 0}, "mean_difference": -3.11, "mean_absolute_difference_as_percent_of_the_mean_size": 15.4, "mean_absolute_difference_in_changes_between_members_as_percent_of_their_mean_size": 15.1}, "r²SCAN-D4 against ωB97M-V": {"on_each_member's_sign": {"agree": 6, "disagree": 0, "too_close_to_tell": 1}, "on_each_pair's_order": {"agree": 21, "disagree": 0}, "mean_difference": -2.64, "mean_absolute_difference_as_percent_of_the_mean_size": 15.4, "mean_absolute_difference_in_changes_between_members_as_percent_of_their_mean_size": 15.6}}}]}